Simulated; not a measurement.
{"series": "Br in conducting borides, oxides and phosphides, at vacancies", "what_changes": "the host", "about": "These values are gathered from the members' own records, and the series may have further members that aren't given here. A pair of members is compared in the methods that have both. The methods disagree on it if two put it in opposite orders, each by more than any stated margin, and it's otherwise too close to tell if one is within that margin. Signs are counted likewise. A percentage is null where the mean size is within the margin. Agreement between methods doesn't show that they're right.", "quantities": [{"quantity": "the static solution energy from the guest's element, with the removed atom going to its own pure element, in eV", "methods_and_checks": ["The guest's element is taken as Br₂ gas, which is not its standard state. Calculated in VASP, in an ideal crystal, at r²SCAN's structures, which began from learned potentials' searches. The other methods are single points. We found no sound measurement for this sort of guest and host, so these values are unchecked."], "members": [{"member": "RuO₂ (O site)", "note": "Its own record lists a doubt.", "r²SCAN": 4.58, "r²SCAN+rVV10": 4.54, "PBEsol": 4.44, "RPBE": 4.34}, {"member": "RuO₂ (Ru site)", "note": "Its own record lists a doubt.", "r²SCAN": 5.79, "r²SCAN+rVV10": 5.6, "PBEsol": 4.69, "RPBE": 5.21}, {"member": "IrO₂ (Ir site)", "r²SCAN": 5.63, "r²SCAN+rVV10": 5.42, "PBEsol": 4.44, "RPBE": 5.01}, {"member": "IrO₂ (O site)", "r²SCAN": 4.83, "r²SCAN+rVV10": 4.78, "PBEsol": 4.73, "RPBE": 4.62}], "agreement": {"margin": 0.03, "all methods": {"on_each_member's_sign": {"agree": 4, "disagree": 0}, "on_each_pair's_order": {"agree": 3, "disagree": 2, "too_close_to_tell": 1}}, "r²SCAN+rVV10 against r²SCAN": {"on_each_member's_sign": {"agree": 4, "disagree": 0}, "on_each_pair's_order": {"agree": 6, "disagree": 0}, "mean_difference": -0.123, "mean_absolute_difference_as_percent_of_the_mean_size": 2.4, "mean_absolute_difference_in_changes_between_members_as_percent_of_their_mean_size": 14.7}, "PBEsol against r²SCAN": {"on_each_member's_sign": {"agree": 4, "disagree": 0}, "on_each_pair's_order": {"agree": 3, "disagree": 2, "too_close_to_tell": 1}, "mean_difference": -0.632, "mean_absolute_difference_as_percent_of_the_mean_size": 12.1, "mean_absolute_difference_in_changes_between_members_as_percent_of_their_mean_size": 95.5}, "RPBE against r²SCAN": {"on_each_member's_sign": {"agree": 4, "disagree": 0}, "on_each_pair's_order": {"agree": 6, "disagree": 0}, "mean_difference": -0.413, "mean_absolute_difference_as_percent_of_the_mean_size": 7.9, "mean_absolute_difference_in_changes_between_members_as_percent_of_their_mean_size": 35.4}}}, {"quantity": "the static binding energy of an interstitial guest to the vacancy, positive where they attract, in eV", "methods_and_checks": ["Calculated in VASP, in an ideal crystal, at r²SCAN's structures, which began from learned potentials' searches. The other methods are single points. We found no sound measurement for this sort of guest and host, so these values are unchecked."], "members": [{"member": "RuO₂ (O site)", "note": "Its own record lists a doubt.", "r²SCAN": 6.18, "r²SCAN+rVV10": 6.24, "PBEsol": 5.9, "RPBE": 5.6}, {"member": "RuO₂ (Ru site)", "note": "Its own record lists a doubt.", "r²SCAN": 4.8, "r²SCAN+rVV10": 4.99, "PBEsol": 4.8, "RPBE": 3.88}, {"member": "IrO₂ (Ir site)", "r²SCAN": 5.8, "r²SCAN+rVV10": 5.77, "PBEsol": 5.44, "RPBE": 4.92}, {"member": "IrO₂ (O site)", "r²SCAN": 6.3, "r²SCAN+rVV10": 6.12, "PBEsol": 5.59, "RPBE": 5.91}], "agreement": {"margin": 0.03, "all methods": {"on_each_member's_sign": {"agree": 4, "disagree": 0}, "on_each_pair's_order": {"agree": 5, "disagree": 1}}, "r²SCAN+rVV10 against r²SCAN": {"on_each_member's_sign": {"agree": 4, "disagree": 0}, "on_each_pair's_order": {"agree": 5, "disagree": 1}, "mean_difference": 0.01, "mean_absolute_difference_as_percent_of_the_mean_size": 2.0, "mean_absolute_difference_in_changes_between_members_as_percent_of_their_mean_size": 24.6}, "PBEsol against r²SCAN": {"on_each_member's_sign": {"agree": 4, "disagree": 0}, "on_each_pair's_order": {"agree": 5, "disagree": 1}, "mean_difference": -0.337, "mean_absolute_difference_as_percent_of_the_mean_size": 5.8, "mean_absolute_difference_in_changes_between_members_as_percent_of_their_mean_size": 45.3}, "RPBE against r²SCAN": {"on_each_member's_sign": {"agree": 4, "disagree": 0}, "on_each_pair's_order": {"agree": 6, "disagree": 0}, "mean_difference": -0.692, "mean_absolute_difference_as_percent_of_the_mean_size": 12.0, "mean_absolute_difference_in_changes_between_members_as_percent_of_their_mean_size": 38.7}}}]}